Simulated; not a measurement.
{"series": "Reactions with H in the gas: abstraction, at a precursor's Br", "what_changes": "the precursor, which may be a fragment of one or the product of its earlier exchanges, and may never have been made", "about": "These values are gathered from the members' own records, and the series may have further members that aren't given here. A pair of members is compared in the methods that have both. The methods disagree on it if two put it in opposite orders, each by more than any stated margin, and it's otherwise too close to tell if one is within that margin. Signs are counted likewise. A percentage is null where the mean size is within the margin. Agreement between methods doesn't show that they're right.", "quantities": [{"quantity": "the reaction's enthalpy at 298 K, in kJ/mol", "methods_and_checks": ["Single points in def2-TZVPD in PySCF, on ωB97X-D3(BJ) structures (or in a few cases ωB97X-V's) that the learned potential OrbMol-v2 proposed, with harmonic thermal terms. Each is one reaction of free molecules in the gas, which was listed by rule, and the pair may react faster in another way. Against measurements on small molecules, ωB97M-V missed three of our five marks. Its reaction enthalpies are off by 7 kJ/mol on average (8%) in 27 cases with no transition metal, which passed, and by 20 (24%) in 14 with one, which missed. Its 16 rates of abstraction are off threefold on average, which passed. Its 12 other rates are off twentyfold, and their changes between like cases by 106%, which missed. The worst are its only two of transition metals: Ti(NMe2)4 with NH3 is ten million times too slow, for no known reason, and Fe(CO)4 with H2, which changes spin, 20,000 times too fast. Its 20 activation energies are off by 7 kJ/mol (42%), which missed. In that order CCSD(T), which lacks that Ti case, is off by 6%, 16%, elevenfold, eightfold and 21%. Four more cases have no calculated rate. Nearly all the rates are of silanes and germanes, and none is of Mo, W, Ru, Rh or Ir, nor of an exchange between centres, a silylation, an addition to an oxo or a transfer of O."], "members": [{"member": "BBr3 + H → BBr2 + HBr", "ωB97M-V": 57.4, "PW6B95-D3(BJ)": 49.0, "PBE0-D3(BJ)": 52.6, "r²SCAN-D4": 38.8}, {"member": "MoBr4 + H → MoBr3 + HBr (MoBr4 as a triplet) (MoBr3 as a quartet)", "ωB97M-V": -101.3, "PW6B95-D3(BJ)": -76.0, "PBE0-D3(BJ)": -75.5, "r²SCAN-D4": -64.6}, {"member": "MoO2Br2 + H → MoO2Br + HBr", "note": "Its own record has doubts.", "ωB97M-V": -28.1, "PW6B95-D3(BJ)": -13.1, "PBE0-D3(BJ)": -5.4, "r²SCAN-D4": 5.9}, {"member": "NbBr5 + H → NbBr4 + HBr", "ωB97M-V": -179.3, "PW6B95-D3(BJ)": -151.2, "PBE0-D3(BJ)": -147.5, "r²SCAN-D4": -132.4}, {"member": "ScBr3 + H → ScBr2 + HBr", "note": "Its own record has doubts.", "ωB97M-V": 45.3, "PW6B95-D3(BJ)": 60.9, "PBE0-D3(BJ)": 68.6, "r²SCAN-D4": 88.9}, {"member": "SiBr4 + H → SiBr3 + HBr", "ωB97M-V": 9.6, "PW6B95-D3(BJ)": -1.1, "PBE0-D3(BJ)": 3.0, "r²SCAN-D4": -6.9}, {"member": "TaBr5 + H → TaBr4 + HBr", "note": "Its own record has doubts.", "ωB97M-V": -108.7, "PW6B95-D3(BJ)": -86.8, "PBE0-D3(BJ)": -85.4, "r²SCAN-D4": -79.7}, {"member": "TiBr4 + H → TiBr3 + HBr", "ωB97M-V": -89.2, "PW6B95-D3(BJ)": -65.6, "PBE0-D3(BJ)": -57.5, "r²SCAN-D4": -27.7}, {"member": "WBr5 + H → WBr4 + HBr (WBr4 as a triplet)", "note": "Its own record has doubts.", "ωB97M-V": -198.2, "PW6B95-D3(BJ)": -174.4, "PBE0-D3(BJ)": -173.0, "r²SCAN-D4": -170.1}], "agreement": {"margin": 4.0, "all methods": {"on_each_member's_sign": {"agree": 7, "disagree": 2}, "on_each_pair's_order": {"agree": 34, "disagree": 2}}, "PW6B95-D3(BJ) against ωB97M-V": {"on_each_member's_sign": {"agree": 8, "disagree": 0, "too_close_to_tell": 1}, "on_each_pair's_order": {"agree": 35, "disagree": 1}, "mean_difference": 14.9, "mean_absolute_difference_as_percent_of_the_mean_size": 21.1, "mean_absolute_difference_in_changes_between_members_as_percent_of_their_mean_size": 14.1}, "PBE0-D3(BJ) against ωB97M-V": {"on_each_member's_sign": {"agree": 8, "disagree": 0, "too_close_to_tell": 1}, "on_each_pair's_order": {"agree": 35, "disagree": 1}, "mean_difference": 19.2, "mean_absolute_difference_as_percent_of_the_mean_size": 23.9, "mean_absolute_difference_in_changes_between_members_as_percent_of_their_mean_size": 13.5}, "r²SCAN-D4 against ωB97M-V": {"on_each_member's_sign": {"agree": 7, "disagree": 2}, "on_each_pair's_order": {"agree": 34, "disagree": 2}, "mean_difference": 27.2, "mean_absolute_difference_as_percent_of_the_mean_size": 38.5, "mean_absolute_difference_in_changes_between_members_as_percent_of_their_mean_size": 27.4}}}, {"quantity": "the enthalpy of the fastest path's highest saddle over the free reactants at 298 K, in kJ/mol", "methods_and_checks": ["Single points in def2-TZVPD in PySCF, on ωB97X-D3(BJ) structures (or in a few cases ωB97X-V's) that the learned potential OrbMol-v2 proposed, with harmonic thermal terms. Each is one reaction of free molecules in the gas, which was listed by rule, and the pair may react faster in another way. Against measurements on small molecules, ωB97M-V missed three of our five marks. Its reaction enthalpies are off by 7 kJ/mol on average (8%) in 27 cases with no transition metal, which passed, and by 20 (24%) in 14 with one, which missed. Its 16 rates of abstraction are off threefold on average, which passed. Its 12 other rates are off twentyfold, and their changes between like cases by 106%, which missed. The worst are its only two of transition metals: Ti(NMe2)4 with NH3 is ten million times too slow, for no known reason, and Fe(CO)4 with H2, which changes spin, 20,000 times too fast. Its 20 activation energies are off by 7 kJ/mol (42%), which missed. In that order CCSD(T), which lacks that Ti case, is off by 6%, 16%, elevenfold, eightfold and 21%. Four more cases have no calculated rate. Nearly all the rates are of silanes and germanes, and none is of Mo, W, Ru, Rh or Ir, nor of an exchange between centres, a silylation, an addition to an oxo or a transfer of O."], "members": [{"member": "BBr3 + H → BBr2 + HBr", "ωB97M-V": 74.3, "PW6B95-D3(BJ)": 58.3, "PBE0-D3(BJ)": 51.0, "r²SCAN-D4": 39.2}, {"member": "MoBr4 + H → MoBr3 + HBr (MoBr4 as a triplet) (MoBr3 as a quartet)", "ωB97M-V": 16.0, "PW6B95-D3(BJ)": 6.2, "PBE0-D3(BJ)": 2.0, "r²SCAN-D4": -11.9}, {"member": "NbBr5 + H → NbBr4 + HBr", "ωB97M-V": 7.2, "PW6B95-D3(BJ)": -3.5, "PBE0-D3(BJ)": -5.6, "r²SCAN-D4": -16.1}, {"member": "ScBr3 + H → ScBr2 + HBr", "note": "Its own record has doubts.", "ωB97M-V": -1.7, "PW6B95-D3(BJ)": 6.0, "PBE0-D3(BJ)": 7.6, "r²SCAN-D4": 10.0}, {"member": "SiBr4 + H → SiBr3 + HBr", "ωB97M-V": 48.7, "PW6B95-D3(BJ)": 31.0, "PBE0-D3(BJ)": 26.8, "r²SCAN-D4": 12.7}, {"member": "TaBr5 + H → TaBr4 + HBr", "note": "Its own record has doubts.", "ωB97M-V": 12.7, "PW6B95-D3(BJ)": 0.9, "PBE0-D3(BJ)": -2.2, "r²SCAN-D4": -14.0}, {"member": "TiBr4 + H → TiBr3 + HBr", "ωB97M-V": 23.1, "PW6B95-D3(BJ)": 12.3, "PBE0-D3(BJ)": 9.1, "r²SCAN-D4": -3.4}], "agreement": {"margin": 4.0, "all methods": {"on_each_member's_sign": {"agree": 2, "disagree": 3, "too_close_to_tell": 2}, "on_each_pair's_order": {"agree": 14, "disagree": 4, "too_close_to_tell": 3}}, "PW6B95-D3(BJ) against ωB97M-V": {"on_each_member's_sign": {"agree": 4, "disagree": 0, "too_close_to_tell": 3}, "on_each_pair's_order": {"agree": 17, "disagree": 2, "too_close_to_tell": 2}, "mean_difference": -9.87, "mean_absolute_difference_as_percent_of_the_mean_size": 46.0, "mean_absolute_difference_in_changes_between_members_as_percent_of_their_mean_size": 27.9}, "PBE0-D3(BJ) against ωB97M-V": {"on_each_member's_sign": {"agree": 3, "disagree": 1, "too_close_to_tell": 3}, "on_each_pair's_order": {"agree": 15, "disagree": 3, "too_close_to_tell": 3}, "mean_difference": -13.1, "mean_absolute_difference_as_percent_of_the_mean_size": 60.0, "mean_absolute_difference_in_changes_between_members_as_percent_of_their_mean_size": 36.4}, "r²SCAN-D4 against ωB97M-V": {"on_each_member's_sign": {"agree": 2, "disagree": 3, "too_close_to_tell": 2}, "on_each_pair's_order": {"agree": 14, "disagree": 4, "too_close_to_tell": 3}, "mean_difference": -23.4, "mean_absolute_difference_as_percent_of_the_mean_size": 101.9, "mean_absolute_difference_in_changes_between_members_as_percent_of_their_mean_size": 52.3}}}]}